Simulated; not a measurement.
{"material": "I4/mcm CoSn₂(110) on Pmc2₁ AlGaN₂(010) [wurtzite (10-10)]", "family": "metals on semiconductors and insulators", "design": {"substrate": "AlGaN2", "film": "CoSn2", "fit": 1}, "method": "One abrupt interface between two stoichiometric slabs in vacuum, at 0 K, with the film strained to the substrate. Indices are on the axes of each space group's standard setting. Each crystal was relaxed beforehand in r²SCAN+rVV10 in VASP. The learned potential PET-MAD ranked its faces and endings, and with D3 chose the arrangement, and but for magnetic metals and some other magnets set the film's thinning and inner displacements and each slab's far face, which DFT holds as they are. r²SCAN+rVV10 in our DFT code (PAW, 480 eV, dipole correction) relaxed up to 6 Å on each side of the interface, and the same atoms of each slab alone, for up to three pairs of endings. The values are those of the pair with the highest work of separation less the cost of its two cuts, which is the potential's less what the bare slabs gain in DFT. Band edges are those of the unstrained bulk crystals in HSE06, plus any spin–orbit shift from r²SCAN in VASP, lined up by the atoms' potentials in each slab's middle, and followed to the interface along any field there.", "check_against_measurements": {"summary": "The barriers were compared with published measurements on 249 pairs, whatever face was measured and with a pair's two barriers related by its measured gap, and were 0.45 eV off for electrons and 0.53 for holes (root mean square), with the largest misses on wide gaps. Their differences between two substrates under one metal beat predicting none, though for electrons only narrowly without the gaps of over 5 eV, but those between two metals on one substrate didn't: they were 0.44 eV off against 0.38, though 70% of those measured at 0.2 eV or more had the right sign. The works were compared with those of 62 pairs, mostly from liquid drops on ceramics or glass and then raised by 28% (the median by which the solid metals' calculated surface energies exceed their liquids' measured surface tensions), and were 0.76 J/m² too high on average, most of all on nitrides, SiC and diamond, and their differences were worse than predicting none (1.04 against 0.54 J/m²). The dipole is unchecked. Where two metals' barriers were calculated to differ by 0.65 eV or more, the measured difference was typically a third of that, so a ranking of metals is the calculation's, and may not hold in real contacts. The 25 electron barriers that were calculated at 0.6 eV or less, with 1.5 eV or more for holes, were 0.5 eV too low on average. About a fifth of the library was added after this comparison: most of its magnets, ordered alloys and semimetals, every crystal of over 24 atoms, and those with Pr, Nd or a noble gas. Eleven electron barriers with those metals, seven of them Cr's, were then 0.77 eV off, or 0.43 without Cr on BN, which was 2.2 eV too low. Three more were stopped unfinished.", "properties": {"electron barrier": {"bar": "missed, with an error in a change of substrate of 0.63 eV, against a bar of 0.40 and 1.31 for predicting no change", "least_change_taken_as_resolved": "0.65 eV"}, "hole barrier": {"bar": "missed, with an error in a change of substrate of 0.80 eV, against a bar of 0.40 and 1.71 for predicting no change", "least_change_taken_as_resolved": "0.8 eV"}}, "failed": {"a barrier's change between two metals on one substrate": "an error of 0.44 eV, against a bar of 0.40 and 0.38 for predicting no change", "work of separation": "an error in a change of 1.04 J/m², against a bar of 0.45 and 0.54 for predicting no change"}}, "known_limit": "Against measurements of liquid metals on crystals with a gap, this method's works of separation did worse than predicting no change. They are those of ideal, clean faces, and can be many times the measured ones, above all on diamond, SiC and nitrides.", "warnings": ["Under this face, AlGaN₂'s ordered cell has planes with unlike shares of Ga and Al, where a random alloy's are alike. So its bare levels and the values belong to this ordering and ending, and needn't be the alloy's.", "AlGaN₂ is a small ordered cell, which stands for a crystal whose mixed atoms are usually disordered. Its gap and band edges may differ from a random one's by a few tenths of an eV.", "Nothing tests how far the two crystals would react in time, or whether this interface could be grown. Other faces, endings or oxygen contents can give very different values."], "caution": "Some of these results are doubtful; see the notes after them.", "substrate": {"formula": "AlGaN2", "space_group": "Pmc2_1", "lattice_lengths_A": [3.141, 5.435, 5.088], "face": "(010)", "cells_in_the_ending": 1, "outer_planes_before_relaxing": "GaN, AlN at 0.9 Å, AlN at 2.7 Å", "on_the_relaxed_bare_face": "each element's outermost atom lies at a depth of 0.0 Å for N, 0.2 Å for Ga and 0.8 Å for Al", "hse06_gap_eV": 4.39, "r2scan_rvv10_gap_without_spin_orbit_coupling_eV": 3.55, "spin_orbit_coupling_included": true, "bare_ionisation_energy_eV": 6.84, "bare_electron_affinity_eV": 2.45}, "film": {"formula": "CoSn2", "space_group": "I4/mcm", "lattice_lengths_A": [6.29, 6.29, 5.416], "face": "(110)", "cells_in_the_ending": 1, "outer_planes_before_relaxing": "Sn, Sn at 1.5 Å, Co₂ at 2.2 Å, Sn at 3.0 Å (the cut goes through a plane of Sn₂, and leaves it partly filled, with Sn)", "on_the_relaxed_bare_face": "each element's outermost atom lies at a depth of 0.0 Å for Sn and 2.4 Å for Co", "note": "The lattice lengths are the unstrained crystal's, and the bare levels the strained film's.", "bare_work_function_eV": 4.52}, "fit": "2 cells of CoSn₂(110) on 3 of AlGaN₂(010), with [1-1-1] along [001], in 47.9 Å² and 132 atoms; the film is strained by +2.9% and −3.2% in the plane and +0.3% along its normal", "values": {"electron_barrier_eV": 2.06, "hole_barrier_eV": 2.33, "work_of_separation_J_per_m2": 1.33, "shortest_distance_across_A": 2.21, "interface_dipole_eV": 0.0}, "standard_errors": {"work_of_separation_J_per_m2": 0.01, "electron_barrier_eV": 0.11, "hole_barrier_eV": 0.11, "interface_dipole_eV": 0.13, "shortest_distance_across_A": 0.06}, "definitions": {"electron_barrier_eV": "The substrate's conduction edge less the Fermi level.", "hole_barrier_eV": "The Fermi level less the substrate's valence edge.", "work_of_separation_J_per_m2": "The energy to part the interface into two relaxed slabs, with the film still strained.", "shortest_distance_across_A": "The shortest distance between an atom of the substrate and one of the film.", "interface_dipole_eV": "How far joining raises the film's levels against the substrate's, from where a common vacuum level puts them.", "standard_errors": "Rough allowances for tied endings, a field in a slab, charge in r²SCAN's bands or a semimetal's gap on the k-mesh. They aren't statistical, and leave out the method's own error."}, "search": ["the learned potential PET-MAD, with D3's dispersion, relaxed 32 placings of 3 pairs of endings, and has a work of separation of 1.35 J/m² for this one", "AlGaN₂ ends, before relaxing and in one cell of its face, in GaN, AlN at 0.9 Å, AlN at 2.7 Å", "CoSn₂ ends, before relaxing and in one cell of its face, in Sn, Sn at 1.5 Å, Co₂ at 2.2 Å, Sn at 3.0 Å (the cut goes through a plane of Sn₂, and leaves it partly filled, with Sn)", "AlGaN₂'s indices are on its ordered cell's axes, and its (010) is the (10-10) face of its parent wurtzite"], "other_endings": ["in the same DFT with CoSn₂ ending in Sn, Co₂ at 0.7 Å, Sn at 1.5 Å, Sn₂ at 3.0 Å, which ranks 0.07 J/m² behind: electron barrier 2.29 eV, hole barrier 2.10 eV, dipole −0.26 eV and work of separation 1.31 J/m², with a bare work function of 4.49 eV for CoSn₂ and Sn–N nearest across (its joined cell's furthest atom, of Co, moved 0.51 Å)", "in the same DFT with CoSn₂ ending in Sn₂, Sn at 1.5 Å, Co₂ at 2.2 Å, Sn at 3.0 Å, which ranks 0.37 J/m² behind: electron barrier 1.91 eV, hole barrier 2.48 eV, dipole +0.12 eV and work of separation 1.00 J/m², with a bare work function of 4.48 eV for CoSn₂ and Sn–N nearest across (its joined cell's furthest atom, of Co, moved 0.34 Å)", "another pair of endings ties with the first, in this ranking or in the potential's alone, so its values could have come first"], "bonding": "shortest distance across 2.21 Å (Sn–N, the film's atom first); contacts within 1.17 times their covalent radii and 0.7 Å of both atoms' shortest: Sn–N 4.2 per nm² at 2.21–2.26 Å, Sn–Ga 6.3 per nm² at 2.66–2.99 Å", "structure": {"cell_A": [[0.0, 5.088, 0.0], [-9.424, 0.0, 0.0], [0.0, 0.0, 48.0]], "symbols": "Ga N Al N N Al N Ga Ga N Al N N Al N Ga Ga N Al N N Al N Ga Ga N Al N N Al N Ga Ga N Al N N Al N Ga Ga N Al N N Al N Ga Ga N Al N N Al N Ga Ga N Al N N Al N Ga Ga N Al N N Al N Ga Ga N Al N N Al N Ga Ga N Al N N Al N Ga Ga N Al N N Al N Ga Sn Sn Co Co Sn Sn Sn Sn Co Co Sn Sn Sn Sn Co Co Sn Sn Sn Sn Co Co Sn Sn Sn Sn Co Co Sn Sn Sn Sn Co Co Sn Sn", "substrate_atoms": 96, "positions_from_the_learned_potential_A": [[-6.28, 0.17, 6.83], [-6.28, 1.96, 6.62], [-4.71, 2.53, 7.38], [-4.71, 4.42, 7.49], [-4.71, 1.89, 9.22], [-4.71, 0.01, 9.31], [-6.28, 4.5, 10.13], [-6.28, 2.53, 10.15], [-6.28, 0.0, 11.99], [-6.28, 1.96, 12.02], [-4.71, 2.54, 12.89], [-4.71, 4.43, 12.93], [-4.71, 1.89, 14.66], [-4.71, 0.0, 14.7], [-6.28, 4.51, 15.57], [-6.28, 2.55, 15.6], [-6.28, 0.0, 17.43], [-6.28, 1.96, 17.46], [-4.71, 2.54, 18.33], [-4.71, 4.43, 18.37], [-4.71, 1.89, 20.09], [-4.71, 0.0, 20.13], [-6.28, 4.51, 21.0], [-6.28, 2.55, 21.03], [-6.29, 0.0, 22.86], [-6.28, 1.96, 22.9], [-4.71, 2.55, 23.74], [-4.71, 4.44, 23.8], [-4.7, 1.9, 25.54], [-4.71, 5.09, 25.56], [-6.28, 4.53, 26.46], [-6.28, 2.59, 26.48], [-3.14, 0.17, 6.83], [-3.14, 1.96, 6.62], [-1.57, 2.53, 7.38], [-1.57, 4.42, 7.49], [-1.57, 1.89, 9.22], [-1.57, 0.01, 9.31], [-3.14, 4.5, 10.13], [-3.14, 2.53, 10.15], [-3.14, 0.0, 11.99], [-3.14, 1.96, 12.02], [-1.57, 2.54, 12.89], [-1.57, 4.43, 12.93], [-1.57, 1.89, 14.66], [-1.57, 0.0, 14.7], [-3.14, 4.51, 15.57], [-3.14, 2.55, 15.6], [-3.14, 0.0, 17.43], [-3.14, 1.96, 17.46], [-1.57, 2.54, 18.33], [-1.57, 4.43, 18.37], [-1.57, 1.89, 20.09], [-1.57, 0.0, 20.13], [-3.14, 4.51, 21.0], [-3.14, 2.55, 21.03], [-3.14, 5.09, 22.85], [-3.15, 1.96, 22.88], [-1.57, 2.55, 23.7], [-1.59, 4.43, 23.79], [-1.57, 1.86, 25.45], [-1.54, 5.07, 25.57], [-3.16, 4.47, 26.45], [-3.1, 2.54, 26.36], [-0.0, 0.17, 6.83], [-9.42, 1.96, 6.62], [-7.85, 2.53, 7.38], [-7.85, 4.42, 7.49], [-7.85, 1.89, 9.22], [-7.85, 0.01, 9.31], [-0.0, 4.5, 10.13], [-0.0, 2.53, 10.15], [0.0, 0.0, 11.99], [0.0, 1.96, 12.02], [-7.85, 2.54, 12.89], [-7.85, 4.43, 12.93], [-7.85, 1.89, 14.66], [-7.85, 0.0, 14.7], [0.0, 4.51, 15.57], [0.0, 2.55, 15.6], [0.0, 0.0, 17.43], [0.0, 1.96, 17.46], [-7.85, 2.54, 18.33], [-7.85, 4.43, 18.37], [-7.85, 1.89, 20.09], [-7.85, 0.0, 20.13], [0.0, 4.51, 21.0], [0.0, 2.55, 21.03], [-9.42, 5.08, 22.86], [-9.41, 1.96, 22.89], [-7.85, 2.56, 23.76], [-7.84, 4.45, 23.81], [-7.85, 1.9, 25.56], [-7.89, 0.0, 25.6], [-0.01, 4.5, 26.39], [-0.03, 2.63, 26.37], [-1.27, 3.0, 41.38], [-9.16, 0.25, 40.55], [-0.13, 2.28, 39.12], [-2.49, 3.49, 39.1], [-2.47, 0.94, 38.84], [-8.78, 0.95, 37.05], [-0.92, 3.57, 37.07], [-2.48, 0.99, 35.61], [-2.48, 3.53, 34.88], [-0.13, 2.26, 34.85], [-0.13, 4.8, 34.12], [-1.69, 2.27, 32.66], [-3.3, 4.87, 32.63], [-0.3, 4.98, 30.82], [-0.01, 2.4, 30.73], [-2.47, 3.6, 30.59], [-3.17, 4.99, 28.58], [-1.45, 2.23, 28.75], [-5.98, 0.46, 41.38], [-4.45, 2.79, 40.55], [-4.84, 4.83, 39.12], [-7.2, 0.95, 39.1], [-7.18, 3.48, 38.84], [-4.07, 3.49, 37.05], [-5.63, 1.03, 37.07], [-7.2, 3.53, 35.61], [-7.2, 0.99, 34.88], [-4.84, 4.8, 34.85], [-4.84, 2.26, 34.12], [-6.38, 4.74, 32.68], [-7.95, 2.25, 32.76], [-4.63, 2.15, 30.95], [-4.99, 4.69, 30.41], [-7.28, 0.88, 30.61], [-7.27, 3.37, 29.82], [-6.14, 0.64, 28.33]], "relaxed_positions_A": [[-6.28, 0.17, 6.83], [-6.28, 1.96, 6.62], [-4.71, 2.53, 7.38], [-4.71, 4.42, 7.49], [-4.71, 1.89, 9.22], [-4.71, 0.01, 9.31], [-6.28, 4.5, 10.13], [-6.28, 2.53, 10.15], [-6.28, 0.0, 11.99], [-6.28, 1.96, 12.02], [-4.71, 2.54, 12.89], [-4.71, 4.43, 12.93], [-4.71, 1.89, 14.66], [-4.71, 0.0, 14.7], [-6.28, 4.51, 15.57], [-6.28, 2.55, 15.6], [-6.28, 0.0, 17.43], [-6.28, 1.96, 17.46], [-4.71, 2.54, 18.33], [-4.71, 4.43, 18.37], [-4.71, 1.89, 20.09], [-4.71, 0.0, 20.13], [-6.28, 4.51, 21.0], [-6.28, 2.55, 21.03], [-6.29, 0.0, 22.86], [-6.29, 1.96, 22.9], [-4.72, 2.54, 23.74], [-4.72, 4.43, 23.8], [-4.71, 1.88, 25.52], [-4.73, 5.07, 25.57], [-6.28, 4.52, 26.49], [-6.28, 2.58, 26.5], [-3.14, 0.17, 6.83], [-3.14, 1.96, 6.62], [-1.57, 2.53, 7.38], [-1.57, 4.42, 7.49], [-1.57, 1.89, 9.22], [-1.57, 0.01, 9.31], [-3.14, 4.5, 10.13], [-3.14, 2.53, 10.15], [-3.14, 0.0, 11.99], [-3.14, 1.96, 12.02], [-1.57, 2.54, 12.89], [-1.57, 4.43, 12.93], [-1.57, 1.89, 14.66], [-1.57, 0.0, 14.7], [-3.14, 4.51, 15.57], [-3.14, 2.55, 15.6], [-3.14, 0.0, 17.43], [-3.14, 1.96, 17.46], [-1.57, 2.54, 18.33], [-1.57, 4.43, 18.37], [-1.57, 1.89, 20.09], [-1.57, 0.0, 20.13], [-3.14, 4.51, 21.0], [-3.14, 2.55, 21.03], [-3.15, 5.09, 22.85], [-3.16, 1.96, 22.87], [-1.57, 2.54, 23.71], [-1.59, 4.42, 23.78], [-1.58, 1.85, 25.45], [-1.54, 5.06, 25.58], [-3.16, 4.45, 26.45], [-3.11, 2.54, 26.31], [-0.0, 0.17, 6.83], [-9.42, 1.96, 6.62], [-7.85, 2.53, 7.38], [-7.85, 4.42, 7.49], [-7.85, 1.89, 9.22], [-7.85, 0.01, 9.31], [-0.0, 4.5, 10.13], [-0.0, 2.53, 10.15], [0.0, 0.0, 11.99], [0.0, 1.96, 12.02], [-7.85, 2.54, 12.89], [-7.85, 4.43, 12.93], [-7.85, 1.89, 14.66], [-7.85, 0.0, 14.7], [0.0, 4.51, 15.57], [0.0, 2.55, 15.6], [0.0, 0.0, 17.43], [0.0, 1.96, 17.46], [-7.85, 2.54, 18.33], [-7.85, 4.43, 18.37], [-7.85, 1.89, 20.09], [-7.85, 0.0, 20.13], [0.0, 4.51, 21.0], [0.0, 2.55, 21.03], [-9.42, 5.08, 22.87], [-9.41, 1.96, 22.89], [-7.86, 2.55, 23.78], [-7.84, 4.44, 23.82], [-7.86, 1.9, 25.58], [-7.89, -0.01, 25.62], [-0.02, 4.48, 26.38], [-0.04, 2.61, 26.42], [-1.23, 3.01, 41.42], [-9.12, 0.25, 40.59], [-0.09, 2.29, 39.16], [-2.45, 3.5, 39.14], [-2.43, 0.94, 38.88], [-8.74, 0.96, 37.09], [-0.88, 3.58, 37.11], [-2.45, 1.0, 35.65], [-2.44, 3.54, 34.92], [-0.09, 2.27, 34.89], [-0.09, 4.81, 34.16], [-1.66, 2.28, 32.68], [-3.27, 4.86, 32.63], [-0.3, 4.99, 30.82], [0.02, 2.41, 30.74], [-2.44, 3.59, 30.58], [-3.14, 4.96, 28.6], [-1.42, 2.19, 28.75], [-5.94, 0.47, 41.42], [-4.41, 2.8, 40.59], [-4.8, 4.84, 39.16], [-7.16, 0.96, 39.14], [-7.14, 3.49, 38.88], [-4.03, 3.5, 37.09], [-5.59, 1.04, 37.11], [-7.16, 3.54, 35.65], [-7.16, 1.0, 34.92], [-4.8, 4.81, 34.89], [-4.8, 2.27, 34.16], [-6.34, 4.77, 32.7], [-7.92, 2.25, 32.79], [-4.56, 2.18, 30.96], [-4.95, 4.73, 30.44], [-7.31, 0.87, 30.62], [-7.22, 3.41, 29.93], [-6.11, 0.68, 28.36]], "largest_force_eV_per_A": 0.073}, "notes_on_the_results": {"warnings": ["The joined cell has rearranged, moving an atom of Sn in CoSn₂ by 1.7 Å, and another search could end elsewhere.", "The crystals have begun to react or mix, and the values include that. These atoms have lost at least half of their shortest bonds to their own crystal, and are bonded to the other: 1 Sn of CoSn₂ (from Co to N).", "Alone, the slab of CoSn₂ has rearranged, moving an atom of Sn by 1.5 Å. Its bare levels are that slab's, and the work is measured against it."]}, "run_times": ["structure search with the learned potential PET-MAD and D3 (132 atoms): 372 s on 16 vCPUs (AMD EPYC).", "r²SCAN+rVV10 potentials and edges of a bulk crystal in our DFT code (8 atoms): 5 s on 16 vCPUs (AMD EPYC).", "HSE06 band edges of a bulk crystal in our DFT code (8 atoms): 7 s on 16 vCPUs (AMD EPYC).", "r²SCAN+rVV10 relaxation of a slab in our DFT code, 7 runs (36 to 132 atoms): 34 to 340 s each on 16 vCPUs (AMD EPYC).", "r²SCAN+rVV10 single point of a slab in our DFT code, 7 runs (36 to 132 atoms): 43 to 849 s each on 16 vCPUs (AMD EPYC, Intel Xeon)."]}